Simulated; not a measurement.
{"property": "segregation of a dopant, solute or vacancy to a planar fault", "host": "Cu", "host_structure": "fcc", "fault": "top of the slip by 1/2[1 -1 0] on (1 1 0)", "guest": "Ti on a site of Cu", "series": ["Guests on sites of Cu at the top of the slip by 1/2[1 -1 0] on (1 1 0) in fcc Cu"], "definition": "A segregation energy is that of the cell with the guest at a site, less that with it at the reference, 10.8 Å from the fault's middle. A negative one means that the fault binds the guest. The crystal has slipped by 0.50 of the vector, where its energy is highest, so a negative one lowers the barrier to slip.", "method": "r²SCAN, with plane waves and PAW, in a fixed periodic cell of 136 sites, in which the faults lie 22 Å apart and the guest 8.8 Å from its images. The learned potential PET-MAD, which knows no charge, relaxed 15 starts, with the guest or its neighbours pushed off each site. r²SCAN relaxed every atom, from each ideal site, keeping each start's symmetry, with each atomic plane's centre held sideways. The plane waves faded out smoothly about a cutoff of 450 eV, with Gaussian smearing of 0.2 eV, and energies are taken to zero width. It was relaxed on 4×4×1 k-points, and its energy is on 7×7×2. The DFT code's search for lower electronic states ran on each final structure, on the coarser mesh, and included magnetic ones. PBEsol and RPBE repeated the main sites as single points on r²SCAN's structures, at 360 and 360 eV. The structures were scaled by 0.997 for PBEsol and 1.027 for RPBE, which brings the pure host to that functional's own volume. There is no spin–orbit coupling, and no vibration or temperature. Neighbours are listed out to 3.08 Å, or to 1.22 times the nearest one's distance if that is more.", "known_errors": "These segregation energies haven't been checked against measurements. Wider or longer cells, or denser k-meshes, moved the energies of ten substitutional solutes in nonmagnetic elemental metals by 0.005 eV (5%) on average, and at most by 0.02. Larger cells weren't tried in compounds. A search with three times the starts and no symmetry changed one of 13 cases drawn at random, none of them an interstitial, by over 0.01 eV. That was Ni in TiN, by 0.06, which can leave its site in several directions. A metal's expansion is an estimate, corrected by the finer mesh's stress and a guessed stiffness, and can differ by 0.05 Å from its relaxed structure's.", "doubts": ["Some of these results are doubtful; see the notes after them."], "segregation_energy_on_the_site_nearest_the_fault's_middle_eV": {"r2SCAN": -0.01, "PBEsol": -0.002, "RPBE": 0.017}, "agreement": "A method is within 0.01 of zero, so the sign is unsure. They span 0.027, or 279% of their mean size.", "lowest_site_near_the_fault": {"height_ang": -1.9, "segregation_energy_eV": {"r2SCAN": -0.109, "PBEsol": -0.113, "RPBE": -0.094}}, "sites": [{"height_ang": -0.75, "segregation_energy_eV": {"r2SCAN": -0.01, "PBEsol": -0.002, "RPBE": 0.017}, "r2SCAN": {"without_the_guest": {"neighbours_ang": "2 Cu at 2.328, 1 Cu at 2.465, 4 Cu at 2.476, 2 Cu at 2.528, 2 Cu at 2.932", "bader_charge_e": -0.02}, "neighbours_ang": "1 Cu at 2.391, 1 Cu at 2.397, 4 Cu at 2.583, 2 Cu at 2.622, 1 Cu at 2.630, 2 Cu at 2.816", "move_off_the_site_ang": 0.18, "bader_charge_e": 1.39, "segregation_on_the_coarser_mesh_eV": -0.031}}, {"height_ang": -1.9, "segregation_energy_eV": {"r2SCAN": -0.109, "PBEsol": -0.113, "RPBE": -0.094}, "r2SCAN": {"without_the_guest": {"neighbours_ang": "4 Cu at 2.476, 2 Cu at 2.528, 4 Cu at 2.551, 1 Cu at 2.557, 2 Cu at 2.932", "bader_charge_e": 0.01}, "neighbours_ang": "4 Cu at 2.542, 2 Cu at 2.565, 4 Cu at 2.609, 1 Cu at 2.645, 2 Cu at 2.852", "move_off_the_site_ang": 0.07, "bader_charge_e": 1.4, "segregation_on_the_coarser_mesh_eV": -0.123}}, {"height_ang": -3.21, "segregation_energy_eV": {"r2SCAN": -0.012}, "r2SCAN": {"without_the_guest": {"neighbours_ang": "1 Cu at 2.465, 1 Cu at 2.514, 4 Cu at 2.520, 2 Cu at 2.528, 4 Cu at 2.551", "bader_charge_e": 0.0}, "neighbours_ang": "1 Cu at 2.515, 2 Cu at 2.564, 5 Cu at 2.573, 4 Cu at 2.581", "move_off_the_site_ang": 0.02, "bader_charge_e": 1.39, "segregation_on_the_coarser_mesh_eV": -0.014}}, {"height_ang": -9.52, "segregation_energy_eV": {"r2SCAN": -0.03}, "r2SCAN": {"without_the_guest": {"neighbours_ang": "12 Cu at 2.529", "bader_charge_e": 0.0}, "neighbours_ang": "2 Cu at 2.565, 10 Cu at 2.571", "move_off_the_site_ang": 0.0, "bader_charge_e": 1.38, "segregation_on_the_coarser_mesh_eV": -0.064}}, {"height_ang": 10.78, "role": "the reference", "stands_at_eV": 0.0, "r2SCAN": {"without_the_guest": {"neighbours_ang": "12 Cu at 2.529", "bader_charge_e": 0.0}, "neighbours_ang": "2 Cu at 2.565, 10 Cu at 2.571", "move_off_the_site_ang": 0.0, "bader_charge_e": 1.38}}], "relaxation_volume_at_the_reference_from_the_cell's_pressure_r2SCAN_ang3": 5.1, "clean_fault_r2SCAN": {"energy_mJ_per_m2": 772, "expansion_along_the_normal_ang": 0.07, "volume_for_each_site_ang3": 11.47}, "perfect_crystal_r2SCAN": {"space_group": "Fm-3m (225)", "unstrained_cell_to_which_the_indices_refer": {"a_ang": 3.576, "b_ang": 3.576, "c_ang": 3.576, "alpha": 90.0, "beta": 90.0, "gamma": 90.0}, "bulk_modulus_at_fixed_shape_and_sites_GPa": 162}, "structures_r2SCAN": {"about": "The atoms are those nearest the guest, in Å from it, with z along the fault's normal.", "cell_ang": [[5.057, -7.151, 0.0], [5.057, 7.151, 0.0], [0.0, -1.788, 21.56]], "at_a_height_of_-0.75_ang": ["Ti 0.000 0.000 0.000", "Cu 0.000 1.896 1.457", "Cu 0.000 -1.902 1.457", "Cu 1.287 1.786 -1.350", "Cu -1.287 1.786 -1.350", "Cu -1.284 -1.788 -1.354", "Cu 1.284 -1.788 -1.354", "Cu 2.612 -0.003 -0.220", "Cu -2.612 -0.003 -0.220", "Cu 0.000 -0.001 -2.630", "Cu 1.238 -0.003 2.530", "Cu -1.238 -0.003 2.530", "Cu 2.455 1.763 1.298", "Cu -2.455 1.763 1.298", "Cu -2.454 -1.766 1.300", "Cu 2.454 -1.766 1.300", "Cu 0.000 3.531 -0.189", "Cu 0.000 -3.534 -0.193", "Cu 2.531 -0.001 -2.661", "Cu -2.531 -0.001 -2.661", "Cu 0.000 1.808 3.852", "Cu 0.000 -1.811 3.851", "Cu 2.530 3.574 -0.172", "Cu -2.530 3.574 -0.172", "Cu 3.809 1.811 -1.350", "Cu -3.809 1.811 -1.350", "Cu 0.000 3.559 -2.659", "Cu 0.000 -3.563 -2.662", "Cu 1.260 1.778 -3.903", "Cu -1.260 1.778 -3.903"], "at_the_reference": ["Ti 0.000 0.000 0.000", "Cu 2.565 0.000 0.000", "Cu -2.565 0.000 0.000", "Cu 1.288 -1.816 1.285", "Cu 1.288 1.816 -1.285", "Cu -1.288 -1.816 1.285", "Cu -1.288 1.816 -1.285", "Cu 1.286 -1.815 -1.289", "Cu 1.286 1.815 1.289", "Cu -1.286 -1.815 -1.289", "Cu -1.286 1.815 1.289", "Cu 0.000 0.002 -2.573", "Cu 0.000 -0.002 2.573", "Cu 0.000 3.559 0.002", "Cu 0.000 -3.559 -0.002", "Cu 2.523 0.000 -2.531", "Cu 2.523 0.000 2.531", "Cu -2.523 0.000 -2.531", "Cu -2.523 0.000 2.531", "Cu -2.528 -3.576 0.000", "Cu -2.528 3.576 0.000", "Cu 0.000 -3.580 2.542", "Cu 0.000 3.580 -2.542", "Cu 3.801 -1.796 1.270", "Cu 3.801 1.796 -1.270", "Cu -3.801 -1.796 1.270", "Cu -3.801 1.796 -1.270", "Cu 0.000 3.581 2.544", "Cu 0.000 -3.581 -2.544", "Cu 1.258 -1.785 3.814"]}, "notes_on_the_results": {"doubts": ["The two farthest sites differ by 0.030 eV, or 28% of the largest energy near the fault, so the reference is that uncertain."]}, "run_times": ["r²SCAN relaxation of the perfect crystal, in the DFT code (1 atoms): 12 s on 8 vCPUs (AMD EPYC).", "r²SCAN single points of the perfect crystal, in the DFT code (17 atoms): 338 s on 8 vCPUs (AMD EPYC).", "r²SCAN relaxations and single points along a slip, in the DFT code (17 atoms): 1,095 s on 16 vCPUs (AMD EPYC).", "a search of a guest's sites and forms on the learned potential PET-MAD (136 atoms): 76 s on 16 vCPUs (AMD EPYC).", "r²SCAN runs of the wide cell without a guest, in the DFT code, 2 runs (136 atoms): 178 to 1,100 s each on 16 vCPUs (Intel Xeon, Intel Xeon 6975P-C).", "r²SCAN relaxation and single point of a guest at one site, in the DFT code, 5 runs (136 atoms): 1,904 to 2,819 s each on 16 vCPUs (AMD EPYC, AMD EPYC 9755, Intel Xeon, Intel Xeon 6975P-C).", "PBEsol search for the perfect crystal's volume, in the DFT code (1 atoms): 4 s on 8 vCPUs (AMD EPYC).", "PBEsol single points on r²SCAN's structures, in the DFT code, 3 runs (136 atoms): 781 to 1,342 s each on 16 vCPUs (Intel Xeon).", "RPBE search for the perfect crystal's volume, in the DFT code (1 atoms): 6 s on 8 vCPUs (AMD EPYC).", "RPBE single points on r²SCAN's structures, in the DFT code, 3 runs (136 atoms): 574 to 1,500 s each on 16 vCPUs (AMD EPYC, Intel Xeon, Intel Xeon 6975P-C)."]}